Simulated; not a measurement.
{"material": "P6₃mc GaN(10-10) on Cmcm MgTi₂O₅(110)", "family": "junctions of semiconductors and insulators", "design": {"substrate": "MgTi2O5", "film": "GaN", "fit": 1}, "method": "One abrupt interface between two stoichiometric slabs in vacuum, at 0 K, with the film strained to the substrate. Indices are on the axes of each space group's standard setting. Each crystal was relaxed beforehand in r²SCAN+rVV10 in VASP. The learned potential PET-MAD ranked its faces and endings, and with D3 chose the arrangement, and but for magnetic metals and some other magnets set the film's thinning and inner displacements and each slab's far face, which DFT holds as they are. r²SCAN+rVV10 in our DFT code (PAW, 480 eV, dipole correction) relaxed up to 6 Å on each side of the interface, and the same atoms of each slab alone, for up to three pairs of endings. The values are those of the pair with the highest work of separation less the cost of its two cuts, which is the potential's less what the bare slabs gain in DFT. Band edges are those of the unstrained bulk crystals in HSE06, plus any spin–orbit shift from r²SCAN in VASP, lined up by the atoms' potentials in each slab's middle, and followed to the interface along any field there.", "check_against_measurements": {"summary": "The valence offsets were compared with published measurements on 103 pairs, whatever face was measured, and the conduction offsets on 40, many of them derived from measured gaps. They were 0.91 and 0.93 eV off (root mean square). Half of the valence offsets were within 0.38 eV, but 19 missed by over 1 eV, and the worst by 3.9 eV. Sorted afterwards, those with a face that is said to be made neutral by a partly filled plane, or with a warning of a field, did no better than predicting no change, and those with a gap of over 6 eV were about 1.2 eV off. The work and the dipole are unchecked. About a fifth of the library was added after this comparison: most of its magnets, ordered alloys and semimetals, every crystal of over 24 atoms, and those with Pr, Nd or a noble gas.", "properties": {"valence offset": {"bar": "missed, with a mean error in a change of 0.92 eV, against a bar of 0.35 and 1.76 for predicting no change", "least_change_taken_as_resolved": "0.95 eV"}, "conduction offset": {"bar": "missed, with a mean error in a change of 0.70 eV, against a bar of 0.35 and 1.42 for predicting no change", "least_change_taken_as_resolved": "0.95 eV"}}}, "known_limit": "Our DFT code often warns that a k-mesh, which is shifted off Γ, lacks the crystal's symmetry. For 107 bulk crystals with that warning, the HSE06 gaps were within 0.1 eV of VASP's. Its effect on the slabs is untested.", "warnings": ["Nothing tests how far the two crystals would react in time, or whether this interface could be grown. Other faces, endings or oxygen contents can give very different values."], "substrate": {"formula": "MgTi2O5", "space_group": "Cmcm", "lattice_lengths_A": [3.732, 9.705, 9.969], "face": "(110)", "cells_in_the_ending": 1, "outer_planes_before_relaxing": "O₂, MgTi₂O at 0.5 Å, O₂ at 0.9 Å, O₂ at 1.3 Å", "on_the_relaxed_bare_face": "each element's outermost atom lies at a depth of 0.0 Å for O, 0.4 Å for Mg and 0.7 Å for Ti", "hse06_gap_eV": 4.45, "r2scan_rvv10_gap_without_spin_orbit_coupling_eV": 3.23, "spin_orbit_coupling_included": false, "bare_ionisation_energy_eV": 7.73, "bare_electron_affinity_eV": 3.28}, "film": {"formula": "GaN", "space_group": "P6_3mc", "lattice_lengths_A": [3.182, 3.182, 5.183], "face": "(10-10)", "cells_in_the_ending": 1, "outer_planes_before_relaxing": "GaN, GaN at 0.9 Å, GaN at 2.8 Å", "on_the_relaxed_bare_face": "each element's outermost atom lies at a depth of 0.0 Å for N and 0.2 Å for Ga", "note": "The lattice lengths are the unstrained crystal's, and the bare levels the strained film's.", "hse06_gap_eV": 3.2, "r2scan_rvv10_gap_without_spin_orbit_coupling_eV": 2.32, "spin_orbit_coupling_included": true, "bare_ionisation_energy_eV": 6.47, "bare_electron_affinity_eV": 3.27}, "fit": "3 cells of GaN(10-10) on 1 of MgTi₂O₅(110), with [0001] along [1-10], in 51.8 Å² and 180 atoms; the film is strained by +4.4% and +0.3% in the plane and −1.6% along its normal", "values": {"valence_offset_eV": 1.31, "conduction_offset_eV": 0.06, "work_of_separation_J_per_m2": 1.77, "shortest_distance_across_A": 1.92, "interface_dipole_eV": 0.05, "alignment": "between types I and II, as the two conduction edges are nearly level"}, "standard_errors": {}, "definitions": {"valence_offset_eV": "The film's valence edge less the substrate's.", "conduction_offset_eV": "The film's conduction edge less the substrate's.", "work_of_separation_J_per_m2": "The energy to part the interface into two relaxed slabs, with the film still strained.", "shortest_distance_across_A": "The shortest distance between an atom of the substrate and one of the film.", "interface_dipole_eV": "How far joining raises the film's levels against the substrate's, from where a common vacuum level puts them."}, "search": ["the learned potential PET-MAD, with D3's dispersion, relaxed 32 placings, and has a work of separation of 1.79 J/m² for this one", "MgTi₂O₅ ends, before relaxing and in one cell of its face, in O₂, MgTi₂O at 0.5 Å, O₂ at 0.9 Å, O₂ at 1.3 Å", "GaN ends, before relaxing and in one cell of its face, in GaN, GaN at 0.9 Å, GaN at 2.8 Å"], "other_endings": [], "bonding": "shortest distance across 1.92 Å (Ga–O, the film's atom first); contacts within 1.17 times their covalent radii and 0.7 Å of both atoms' shortest: Ga–O 3.9 per nm² at 1.92–1.98 Å, N–Ti 3.9 per nm² at 2.05–2.10 Å, N–Mg 1.9 per nm² at 2.13 Å", "structure": {"cell_A": [[5.199, 0.0, 0.0], [0.0, 9.969, 0.0], [0.0, 0.0, 51.2]], "symbols": "O O O Mg Ti Ti O O O O Ti Ti Mg O O O O O O Mg Ti Ti O O O O Ti Ti Mg O O O O O O Mg Ti Ti O O O O Ti Ti Mg O O O O O O Mg Ti Ti O O O O Ti Ti Mg O O O O O O Mg Ti Ti O O O O Ti Ti Mg O O O O O O Mg Ti Ti O O O O Ti Ti Mg O O O Ga N Ga N Ga N Ga N Ga N Ga N Ga N Ga N Ga N Ga N Ga N Ga N Ga N Ga N Ga N Ga N Ga N Ga N Ga N Ga N Ga N Ga N Ga N Ga N Ga N Ga N Ga N Ga N Ga N Ga N Ga N Ga N Ga N Ga N Ga N Ga N Ga N Ga N Ga N Ga N Ga N Ga N", "substrate_atoms": 96, "positions_from_the_learned_potential_A": [[4.05, 9.41, 6.57], [4.04, 5.54, 6.57], [4.89, 2.49, 6.79], [4.97, 7.48, 6.97], [0.21, 4.3, 7.24], [0.21, 0.69, 7.24], [1.19, 8.85, 7.22], [1.19, 6.1, 7.22], [1.95, 1.11, 7.76], [1.95, 3.88, 7.76], [2.77, 5.63, 7.95], [2.77, 9.32, 7.95], [3.24, 2.49, 8.3], [3.5, 7.48, 8.34], [4.42, 0.7, 8.75], [4.42, 4.29, 8.75], [2.53, 9.38, 9.98], [2.53, 5.58, 9.98], [3.37, 2.49, 10.34], [3.56, 7.48, 10.37], [4.14, 4.32, 10.68], [4.14, 0.66, 10.68], [4.94, 8.84, 10.92], [4.94, 6.11, 10.92], [0.56, 1.13, 11.31], [0.56, 3.86, 11.32], [1.36, 5.65, 11.55], [1.36, 9.3, 11.55], [1.94, 2.49, 11.77], [2.13, 7.48, 11.84], [3.0, 0.62, 12.18], [3.0, 4.36, 12.18], [1.18, 9.35, 13.48], [1.18, 5.61, 13.48], [2.04, 2.49, 13.81], [2.24, 7.48, 13.88], [2.81, 4.32, 14.1], [2.81, 0.67, 14.1], [3.59, 8.84, 14.4], [3.59, 6.12, 14.4], [4.44, 1.13, 14.73], [4.44, 3.85, 14.73], [0.03, 5.65, 15.03], [0.03, 9.3, 15.03], [0.6, 2.49, 15.25], [0.79, 7.48, 15.33], [1.66, 0.62, 15.66], [1.66, 4.36, 15.66], [5.04, 9.35, 16.96], [5.04, 5.61, 16.96], [0.7, 2.49, 17.29], [0.9, 7.48, 17.37], [1.47, 4.32, 17.59], [1.47, 0.67, 17.59], [2.25, 8.84, 17.89], [2.25, 6.12, 17.89], [3.1, 1.13, 18.22], [3.1, 3.85, 18.22], [3.89, 5.65, 18.52], [3.89, 9.3, 18.52], [4.46, 2.49, 18.74], [4.65, 7.48, 18.81], [0.32, 0.62, 19.14], [0.32, 4.36, 19.14], [3.7, 9.35, 20.44], [3.7, 5.61, 20.44], [4.56, 2.49, 20.78], [4.76, 7.48, 20.85], [0.12, 4.31, 21.08], [0.14, 0.66, 21.06], [0.92, 8.83, 21.37], [0.9, 6.1, 21.4], [1.77, 1.12, 21.68], [1.74, 3.84, 21.72], [2.54, 5.66, 22.0], [2.54, 9.29, 21.99], [3.11, 2.48, 22.23], [3.34, 7.46, 22.29], [4.2, 0.65, 22.6], [4.12, 4.36, 22.64], [2.42, 9.37, 23.88], [2.39, 5.64, 23.92], [3.18, 2.43, 24.35], [3.48, 7.44, 24.34], [3.79, 4.29, 24.56], [4.07, 0.56, 24.52], [4.91, 8.77, 24.69], [4.49, 6.12, 25.58], [0.48, 1.06, 25.2], [0.32, 3.98, 25.0], [1.23, 5.67, 25.62], [1.31, 9.23, 25.5], [1.57, 2.61, 25.65], [1.92, 7.46, 25.64], [3.11, 0.14, 26.13], [2.59, 4.34, 26.04], [1.77, 1.0, 44.42], [3.58, 1.0, 44.63], [4.2, 9.31, 43.91], [0.97, 9.31, 43.87], [1.65, 9.31, 41.96], [3.6, 9.31, 41.98], [4.22, 7.65, 41.14], [0.99, 7.65, 41.15], [1.63, 1.0, 39.3], [3.6, 1.0, 39.28], [4.23, 9.31, 38.42], [1.0, 9.31, 38.44], [1.63, 9.31, 36.59], [3.6, 9.31, 36.57], [4.23, 7.65, 35.71], [1.0, 7.65, 35.73], [1.63, 1.0, 33.88], [3.6, 1.0, 33.86], [4.23, 9.31, 33.0], [1.0, 9.31, 33.02], [1.62, 9.29, 31.17], [3.59, 9.29, 31.15], [4.23, 7.65, 30.24], [1.0, 7.65, 30.26], [1.59, 0.96, 28.46], [3.56, 1.05, 28.57], [4.14, 9.41, 27.6], [0.88, 9.31, 27.55], [1.77, 4.32, 44.42], [3.58, 4.33, 44.63], [4.2, 2.66, 43.91], [0.97, 2.66, 43.87], [1.65, 2.66, 41.96], [3.6, 2.66, 41.98], [4.22, 1.0, 41.14], [0.99, 1.0, 41.15], [1.63, 4.33, 39.3], [3.6, 4.33, 39.28], [4.23, 2.66, 38.42], [1.0, 2.67, 38.44], [1.63, 2.66, 36.59], [3.6, 2.67, 36.57], [4.23, 1.0, 35.71], [1.0, 1.0, 35.73], [1.63, 4.33, 33.88], [3.6, 4.33, 33.86], [4.23, 2.66, 33.0], [1.0, 2.67, 33.02], [1.64, 2.66, 31.18], [3.61, 2.68, 31.16], [4.24, 0.99, 30.39], [1.0, 0.98, 30.34], [1.67, 4.29, 28.47], [3.62, 4.37, 28.49], [4.35, 2.68, 27.98], [0.99, 2.63, 27.7], [1.77, 7.65, 44.42], [3.58, 7.65, 44.63], [4.2, 5.99, 43.91], [0.97, 5.99, 43.87], [1.65, 5.99, 41.96], [3.6, 5.99, 41.98], [4.22, 4.33, 41.14], [0.99, 4.32, 41.15], [1.63, 7.65, 39.3], [3.6, 7.65, 39.28], [4.23, 5.99, 38.42], [1.0, 5.99, 38.44], [1.63, 5.99, 36.59], [3.6, 5.99, 36.57], [4.23, 4.33, 35.71], [1.0, 4.33, 35.73], [1.63, 7.65, 33.88], [3.6, 7.65, 33.86], [4.23, 5.99, 33.0], [1.0, 5.99, 33.02], [1.63, 6.0, 31.16], [3.6, 6.02, 31.15], [4.27, 4.37, 30.35], [1.02, 4.32, 30.33], [1.58, 7.63, 28.36], [3.55, 7.66, 28.34], [4.25, 6.0, 27.53], [0.99, 5.9, 27.64]], "relaxed_positions_A": [[4.05, 9.41, 6.57], [4.04, 5.54, 6.57], [4.89, 2.49, 6.79], [4.97, 7.48, 6.97], [0.21, 4.3, 7.24], [0.21, 0.69, 7.24], [1.19, 8.85, 7.22], [1.19, 6.1, 7.22], [1.95, 1.11, 7.76], [1.95, 3.88, 7.76], [2.77, 5.63, 7.95], [2.77, 9.32, 7.95], [3.24, 2.49, 8.3], [3.5, 7.48, 8.34], [4.42, 0.7, 8.75], [4.42, 4.29, 8.75], [2.53, 9.38, 9.98], [2.53, 5.58, 9.98], [3.37, 2.49, 10.34], [3.56, 7.48, 10.37], [4.14, 4.32, 10.68], [4.14, 0.66, 10.68], [4.94, 8.84, 10.92], [4.94, 6.11, 10.92], [0.56, 1.13, 11.31], [0.56, 3.86, 11.32], [1.36, 5.65, 11.55], [1.36, 9.3, 11.55], [1.94, 2.49, 11.77], [2.13, 7.48, 11.84], [3.0, 0.62, 12.18], [3.0, 4.36, 12.18], [1.18, 9.35, 13.48], [1.18, 5.61, 13.48], [2.04, 2.49, 13.81], [2.24, 7.48, 13.88], [2.81, 4.32, 14.1], [2.81, 0.67, 14.1], [3.59, 8.84, 14.4], [3.59, 6.12, 14.4], [4.44, 1.13, 14.73], [4.44, 3.85, 14.73], [0.03, 5.65, 15.03], [0.03, 9.3, 15.03], [0.6, 2.49, 15.25], [0.79, 7.48, 15.33], [1.66, 0.62, 15.66], [1.66, 4.36, 15.66], [5.04, 9.35, 16.96], [5.04, 5.61, 16.96], [0.7, 2.49, 17.29], [0.9, 7.48, 17.37], [1.47, 4.32, 17.59], [1.47, 0.67, 17.59], [2.25, 8.84, 17.89], [2.25, 6.12, 17.89], [3.1, 1.13, 18.22], [3.1, 3.85, 18.22], [3.89, 5.65, 18.52], [3.89, 9.3, 18.52], [4.46, 2.49, 18.74], [4.65, 7.48, 18.81], [0.32, 0.62, 19.14], [0.32, 4.36, 19.14], [3.7, 9.35, 20.44], [3.7, 5.61, 20.44], [4.56, 2.49, 20.78], [4.76, 7.48, 20.85], [0.12, 4.31, 21.08], [0.15, 0.67, 21.06], [0.92, 8.84, 21.37], [0.9, 6.11, 21.39], [1.77, 1.13, 21.68], [1.74, 3.84, 21.72], [2.54, 5.65, 22.0], [2.55, 9.3, 21.99], [3.12, 2.47, 22.24], [3.33, 7.46, 22.29], [4.2, 0.65, 22.61], [4.13, 4.36, 22.64], [2.42, 9.37, 23.88], [2.38, 5.64, 23.92], [3.19, 2.44, 24.37], [3.46, 7.44, 24.34], [3.79, 4.29, 24.56], [4.07, 0.56, 24.52], [4.91, 8.76, 24.7], [4.49, 6.12, 25.56], [0.49, 1.06, 25.2], [0.31, 3.98, 25.01], [1.22, 5.67, 25.62], [1.31, 9.23, 25.5], [1.57, 2.62, 25.66], [1.91, 7.46, 25.65], [3.12, 0.14, 26.13], [2.59, 4.35, 26.05], [1.77, 1.01, 44.43], [3.58, 1.01, 44.64], [4.2, 9.31, 43.92], [0.97, 9.31, 43.88], [1.65, 9.31, 41.97], [3.6, 9.31, 41.99], [4.21, 7.65, 41.14], [0.99, 7.65, 41.16], [1.63, 1.01, 39.31], [3.6, 1.01, 39.29], [4.23, 9.31, 38.42], [1.0, 9.32, 38.45], [1.63, 9.31, 36.6], [3.6, 9.32, 36.58], [4.23, 7.65, 35.71], [1.0, 7.65, 35.73], [1.63, 1.01, 33.89], [3.6, 1.01, 33.86], [4.23, 9.31, 33.0], [1.0, 9.32, 33.02], [1.62, 9.29, 31.17], [3.59, 9.29, 31.16], [4.22, 7.66, 30.24], [0.99, 7.65, 30.26], [1.58, 0.97, 28.46], [3.55, 1.05, 28.57], [4.13, 9.41, 27.61], [0.87, 9.31, 27.55], [1.77, 4.33, 44.43], [3.58, 4.33, 44.64], [4.2, 2.67, 43.92], [0.97, 2.67, 43.88], [1.65, 2.67, 41.97], [3.6, 2.67, 41.99], [4.21, 1.01, 41.14], [0.99, 1.01, 41.16], [1.63, 4.33, 39.31], [3.6, 4.33, 39.29], [4.23, 2.67, 38.42], [1.0, 2.67, 38.45], [1.63, 2.67, 36.6], [3.6, 2.67, 36.58], [4.23, 1.01, 35.71], [1.0, 1.01, 35.73], [1.63, 4.33, 33.89], [3.6, 4.33, 33.86], [4.23, 2.67, 33.0], [1.0, 2.67, 33.02], [1.63, 2.66, 31.18], [3.6, 2.69, 31.17], [4.23, 1.0, 30.39], [0.99, 0.98, 30.35], [1.66, 4.29, 28.47], [3.62, 4.37, 28.5], [4.34, 2.69, 27.95], [0.98, 2.63, 27.71], [1.77, 7.65, 44.43], [3.58, 7.65, 44.64], [4.2, 5.99, 43.92], [0.97, 5.99, 43.88], [1.65, 5.99, 41.97], [3.6, 5.99, 41.99], [4.21, 4.33, 41.14], [0.99, 4.33, 41.16], [1.63, 7.65, 39.31], [3.6, 7.65, 39.29], [4.23, 5.99, 38.42], [1.0, 5.99, 38.45], [1.63, 5.99, 36.6], [3.6, 5.99, 36.58], [4.23, 4.33, 35.71], [1.0, 4.33, 35.73], [1.63, 7.65, 33.89], [3.6, 7.65, 33.86], [4.23, 5.99, 33.0], [1.0, 5.99, 33.02], [1.63, 6.0, 31.16], [3.6, 6.02, 31.15], [4.26, 4.37, 30.35], [1.02, 4.33, 30.34], [1.58, 7.64, 28.36], [3.55, 7.67, 28.35], [4.25, 6.0, 27.52], [0.98, 5.91, 27.65]], "largest_force_eV_per_A": 0.017}, "run_times": ["structure search with the learned potential PET-MAD and D3 (180 atoms): 488 s on 16 vCPUs (AMD EPYC).", "r²SCAN+rVV10 potentials and edges of a bulk crystal in our DFT code, 2 runs (4 to 16 atoms): 6 to 15 s each on 16 vCPUs (Intel Xeon).", "HSE06 band edges of a bulk crystal in our DFT code, 2 runs (4 to 16 atoms): 9 to 21 s each on 16 vCPUs (Intel Xeon).", "r²SCAN+rVV10 relaxation of a slab in our DFT code, 3 runs (84 to 180 atoms): 59 to 738 s each on 16 vCPUs (AMD EPYC, Intel Xeon).", "r²SCAN+rVV10 single point of a slab in our DFT code, 3 runs (84 to 180 atoms): 27 to 117 s each on 16 vCPUs (AMD EPYC)."]}